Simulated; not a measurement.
{"material": "Fm-3m TiN(100) on P-4m2 InGaSb₂(001) [zincblende (100)]", "family": "metals on semiconductors and insulators", "design": {"substrate": "InGaSb2", "film": "TiN", "fit": 1}, "method": "One abrupt interface between two stoichiometric slabs in vacuum, at 0 K, with the film strained to the substrate. Indices are on the axes of each space group's standard setting. Each crystal was relaxed beforehand in r²SCAN+rVV10 in VASP. The learned potential PET-MAD ranked its faces and endings, and with D3 chose the arrangement, and but for magnetic metals and some other magnets set the film's thinning and inner displacements and each slab's far face, which DFT holds as they are. r²SCAN+rVV10 in our DFT code (PAW, 480 eV, dipole correction) relaxed up to 6 Å on each side of the interface, and the same atoms of each slab alone, for up to three pairs of endings. The values are those of the pair with the highest work of separation less the cost of its two cuts, which is the potential's less what the bare slabs gain in DFT. Band edges are those of the unstrained bulk crystals in HSE06, plus any spin–orbit shift from r²SCAN in VASP, lined up by the atoms' potentials in each slab's middle, and followed to the interface along any field there.", "check_against_measurements": {"summary": "The barriers were compared with published measurements on 249 pairs, whatever face was measured and with a pair's two barriers related by its measured gap, and were 0.45 eV off for electrons and 0.53 for holes (root mean square), with the largest misses on wide gaps. Their differences between two substrates under one metal beat predicting none, though for electrons only narrowly without the gaps of over 5 eV, but those between two metals on one substrate didn't: they were 0.44 eV off against 0.38, though 70% of those measured at 0.2 eV or more had the right sign. The works were compared with those of 62 pairs, mostly from liquid drops on ceramics or glass and then raised by 28% (the median by which the solid metals' calculated surface energies exceed their liquids' measured surface tensions), and were 0.76 J/m² too high on average, most of all on nitrides, SiC and diamond, and their differences were worse than predicting none (1.04 against 0.54 J/m²). The dipole is unchecked. Where two metals' barriers were calculated to differ by 0.65 eV or more, the measured difference was typically a third of that, so a ranking of metals is the calculation's, and may not hold in real contacts. The 25 electron barriers that were calculated at 0.6 eV or less, with 1.5 eV or more for holes, were 0.5 eV too low on average. About a fifth of the library was added after this comparison: most of its magnets, ordered alloys and semimetals, every crystal of over 24 atoms, and those with Pr, Nd or a noble gas. Eleven electron barriers with those metals, seven of them Cr's, were then 0.77 eV off, or 0.43 without Cr on BN, which was 2.2 eV too low. Three more were stopped unfinished.", "properties": {"electron barrier": {"bar": "missed, with an error in a change of substrate of 0.63 eV, against a bar of 0.40 and 1.31 for predicting no change", "least_change_taken_as_resolved": "0.65 eV"}, "hole barrier": {"bar": "missed, with an error in a change of substrate of 0.80 eV, against a bar of 0.40 and 1.71 for predicting no change", "least_change_taken_as_resolved": "0.8 eV"}}, "failed": {"a barrier's change between two metals on one substrate": "an error of 0.44 eV, against a bar of 0.40 and 0.38 for predicting no change", "work of separation": "an error in a change of 1.04 J/m², against a bar of 0.45 and 0.54 for predicting no change"}}, "warnings": ["Under this face, InGaSb₂'s ordered cell has planes with unlike shares of In and Ga, where a random alloy's are alike. So its bare levels and the values belong to this ordering and ending, and needn't be the alloy's.", "InGaSb₂ is a small ordered cell, which stands for a crystal whose mixed atoms are usually disordered. Its gap and band edges may differ from a random one's by a few tenths of an eV.", "Nothing tests how far the two crystals would react in time, or whether this interface could be grown. Other faces, endings or oxygen contents can give very different values."], "caution": "Some of these results are doubtful; see the notes after them.", "substrate": {"formula": "InGaSb2", "space_group": "P-4m2", "lattice_lengths_A": [4.445, 4.445, 6.388], "face": "(001)", "cells_in_the_ending": 2, "outer_planes_before_relaxing": "In, Sb₂ at 1.7 Å", "on_the_relaxed_bare_face": "each element's outermost atom lies at a depth of 0.0 Å for In, 0.2 Å for Sb and 1.8 Å for Ga", "hse06_gap_eV": 0.11, "r2scan_rvv10_gap_without_spin_orbit_coupling_eV": 0.06, "spin_orbit_coupling_included": true, "bare_ionisation_energy_eV": 4.17, "bare_electron_affinity_eV": 4.06}, "film": {"formula": "TiN", "space_group": "Fm-3m", "lattice_lengths_A": [4.233, 4.233, 4.233], "face": "(100)", "cells_in_the_ending": 1, "outer_planes_before_relaxing": "TiN, TiN at 2.1 Å", "on_the_relaxed_bare_face": "each element's outermost atom lies at a depth of 0.0 Å for N and 0.2 Å for Ti", "note": "The lattice lengths are the unstrained crystal's, and the bare levels the strained film's.", "bare_work_function_eV": 2.8}, "fit": "9 cells of TiN(100) on 4 of InGaSb₂(001), with [01-1] along [010], in 79.0 Å² and 172 atoms; the film is strained by −1.0% and −1.0% in the plane and +0.6% along its normal", "values": {"electron_barrier_eV": -0.04, "hole_barrier_eV": 0.15, "work_of_separation_J_per_m2": 0.76, "shortest_distance_across_A": 2.43, "interface_dipole_eV": -1.22}, "standard_errors": {"work_of_separation_J_per_m2": 0.03, "electron_barrier_eV": 0.21, "hole_barrier_eV": 0.21, "interface_dipole_eV": 0.25, "shortest_distance_across_A": 0.19}, "definitions": {"electron_barrier_eV": "The substrate's conduction edge less the Fermi level.", "hole_barrier_eV": "The Fermi level less the substrate's valence edge.", "work_of_separation_J_per_m2": "The energy to part the interface into two relaxed slabs, with the film still strained.", "shortest_distance_across_A": "The shortest distance between an atom of the substrate and one of the film.", "interface_dipole_eV": "How far joining raises the film's levels against the substrate's, from where a common vacuum level puts them.", "standard_errors": "Rough allowances for tied endings, a field in a slab, charge in r²SCAN's bands or a semimetal's gap on the k-mesh. They aren't statistical, and leave out the method's own error."}, "search": ["the learned potential PET-MAD, with D3's dispersion, relaxed 32 placings of 2 pairs of endings, and has a work of separation of 0.77 J/m² for this one", "InGaSb₂(001) is made neutral by a partly filled outer plane, and ends, before relaxing and in 2 cells of its face, in In, Sb₂ at 1.7 Å", "TiN ends, before relaxing and in one cell of its face, in TiN, TiN at 2.1 Å", "InGaSb₂'s indices are on its ordered cell's axes, and its (001) is the (100) face of its parent zincblende"], "other_endings": ["in the same DFT with InGaSb₂ ending in Ga, Sb₂ at 1.5 Å, which ranks 0.03 J/m² behind: electron barrier 0.06 eV, hole barrier 0.05 eV, dipole −1.51 eV and work of separation 0.69 J/m², with a bare ionisation energy of 4.36 eV for InGaSb₂ and N–Ga nearest across (its joined cell's furthest atom, of Ga, moved 1.10 Å; less sure, for charge in r²SCAN's own bands and a rearranged bare slab)", "another pair of endings ties with the first, in this ranking or in the potential's alone, so its values could have come first"], "bonding": "shortest distance across 2.43 Å (N–In, the film's atom first); contacts within 1.17 times their covalent radii and 0.7 Å of both atoms' shortest: N–In 1.3 per nm² at 2.43 Å, Ti–In 3.8 per nm² at 3.04–3.36 Å, Ti–Sb 5.1 per nm² at 3.08–3.38 Å", "structure": {"cell_A": [[0.0, 8.889, 0.0], [-8.889, 0.0, 0.0], [0.0, 0.0, 50.4]], "symbols": "In Sb Sb Ga Ga Sb Sb In In Sb Sb Ga Ga Sb Sb In In Sb Sb Ga Ga Sb Sb In In Sb Sb Ga Ga Sb Sb In In Sb Sb Ga Ga Sb Sb In In Sb Sb Ga Ga Sb Sb In In Sb Sb Ga Ga Sb Sb In In Sb Sb Ga Ga Sb Sb In Ti N Ti N Ti N Ti N Ti N Ti N Ti N Ti N Ti N Ti N Ti N Ti N Ti N Ti N Ti N Ti N Ti N Ti N Ti N Ti N Ti N Ti N Ti N Ti N Ti N Ti N Ti N Ti N Ti N Ti N Ti N Ti N Ti N Ti N Ti N Ti N Ti N Ti N Ti N Ti N Ti N Ti N Ti N Ti N Ti N Ti N Ti N Ti N Ti N Ti N Ti N Ti N Ti N Ti N", "substrate_atoms": 64, "positions_from_the_learned_potential_A": [[-0.0, 0.01, 7.1], [-0.0, 6.23, 7.25], [-0.0, 2.68, 7.25], [-2.23, 6.67, 8.8], [-2.23, 2.23, 8.8], [-6.64, 4.45, 10.32], [-2.24, 4.45, 10.32], [0.0, 0.0, 12.02], [0.0, 4.44, 12.02], [0.0, 6.67, 13.73], [0.0, 2.22, 13.73], [-2.22, 6.67, 15.22], [-2.22, 2.22, 15.22], [-6.67, 4.44, 16.7], [-2.22, 4.44, 16.7], [0.0, 0.0, 18.41], [0.0, 4.44, 18.41], [0.0, 6.67, 20.12], [0.0, 2.22, 20.12], [-2.22, 6.67, 21.6], [-2.22, 2.22, 21.6], [-6.67, 4.44, 23.09], [-2.22, 4.44, 23.09], [0.0, 0.0, 24.8], [0.0, 4.44, 24.8], [-0.01, 6.6, 26.61], [-0.01, 2.29, 26.56], [-2.32, 6.68, 28.07], [-2.33, 2.21, 28.0], [-6.1, 4.41, 29.59], [-2.79, 4.4, 29.59], [-8.89, 4.4, 29.08], [-4.45, 4.46, 7.1], [-4.45, 1.78, 7.25], [-4.45, 7.13, 7.25], [-6.67, 2.23, 8.8], [-6.67, 6.67, 8.8], [-2.2, 0.0, 10.32], [-6.69, 0.01, 10.32], [-4.44, 4.44, 12.02], [-4.44, 0.0, 12.02], [-4.44, 2.22, 13.73], [-4.44, 6.67, 13.73], [-6.67, 2.22, 15.22], [-6.67, 6.67, 15.22], [-2.22, 0.0, 16.7], [-6.67, 0.0, 16.7], [-4.44, 4.44, 18.41], [-4.44, 0.0, 18.41], [-4.44, 2.22, 20.12], [-4.44, 6.67, 20.12], [-6.67, 2.22, 21.6], [-6.67, 6.67, 21.6], [-2.22, 0.0, 23.09], [-6.67, 0.0, 23.09], [-4.44, 4.44, 24.8], [-4.44, 0.0, 24.8], [-4.45, 2.2, 26.43], [-4.45, 6.7, 26.48], [-6.57, 2.21, 27.99], [-6.58, 6.69, 28.06], [-1.8, 0.06, 29.51], [-7.09, 0.05, 29.5], [-4.45, 8.8, 30.19], [-4.44, 2.69, 43.1], [-5.92, 1.21, 43.3], [-5.93, 1.21, 41.09], [-4.44, 2.69, 41.11], [-4.44, 2.69, 39.01], [-5.92, 1.21, 38.98], [-5.93, 1.21, 36.84], [-4.44, 2.69, 36.88], [-4.45, 2.7, 34.73], [-5.92, 1.21, 34.73], [-5.96, 1.23, 32.73], [-4.44, 2.69, 32.57], [-4.44, 5.65, 43.1], [-5.92, 4.17, 43.3], [-5.93, 4.17, 41.09], [-4.44, 5.65, 41.11], [-4.44, 5.66, 39.01], [-5.92, 4.17, 38.98], [-5.93, 4.17, 36.83], [-4.44, 5.65, 36.89], [-4.45, 5.63, 34.75], [-5.93, 4.17, 34.71], [-5.93, 4.17, 32.62], [-4.44, 5.66, 32.59], [-4.44, 8.62, 43.1], [-5.92, 7.14, 43.3], [-5.93, 7.14, 41.09], [-4.44, 8.62, 41.11], [-4.44, 8.62, 39.01], [-5.92, 7.14, 38.98], [-5.93, 7.13, 36.84], [-4.44, 8.62, 36.88], [-4.45, 8.62, 34.75], [-5.92, 7.13, 34.74], [-5.95, 7.11, 32.75], [-4.44, 8.61, 32.55], [-1.48, 2.69, 43.1], [-2.96, 1.21, 43.3], [-2.96, 1.21, 41.09], [-1.48, 2.69, 41.11], [-1.48, 2.69, 39.01], [-2.96, 1.21, 38.98], [-2.96, 1.21, 36.84], [-1.48, 2.69, 36.89], [-1.5, 2.7, 34.76], [-2.97, 1.21, 34.73], [-2.93, 1.23, 32.72], [-1.47, 2.68, 32.59], [-1.48, 5.65, 43.1], [-2.96, 4.17, 43.3], [-2.96, 4.17, 41.09], [-1.48, 5.65, 41.11], [-1.48, 5.66, 39.01], [-2.96, 4.17, 38.98], [-2.97, 4.17, 36.83], [-1.48, 5.65, 36.89], [-1.5, 5.64, 34.77], [-2.96, 4.17, 34.71], [-2.96, 4.17, 32.62], [-1.47, 5.67, 32.61], [-1.48, 8.62, 43.1], [-2.96, 7.14, 43.3], [-2.96, 7.14, 41.09], [-1.48, 8.62, 41.11], [-1.48, 8.62, 39.01], [-2.96, 7.14, 38.98], [-2.96, 7.13, 36.84], [-1.48, 8.62, 36.9], [-1.49, 8.62, 34.79], [-2.97, 7.13, 34.74], [-2.94, 7.11, 32.75], [-1.46, 8.61, 32.68], [-7.41, 2.69, 43.1], [-8.89, 1.21, 43.3], [-8.89, 1.21, 41.09], [-7.41, 2.69, 41.11], [-7.41, 2.69, 39.01], [-8.89, 1.21, 38.98], [-0.0, 1.21, 36.85], [-7.41, 2.69, 36.89], [-7.4, 2.7, 34.76], [-0.0, 1.21, 34.75], [-8.89, 1.2, 32.75], [-7.42, 2.68, 32.59], [-7.41, 5.65, 43.1], [-8.89, 4.17, 43.3], [-8.89, 4.17, 41.09], [-7.41, 5.65, 41.11], [-7.41, 5.66, 39.01], [-8.89, 4.17, 38.98], [-0.0, 4.17, 36.84], [-7.41, 5.65, 36.89], [-7.4, 5.64, 34.77], [-0.0, 4.17, 34.73], [-0.0, 4.17, 32.73], [-7.42, 5.67, 32.61], [-7.41, 8.62, 43.1], [-8.89, 7.14, 43.3], [-8.89, 7.14, 41.09], [-7.41, 8.62, 41.11], [-7.41, 8.62, 39.01], [-8.89, 7.14, 38.98], [-0.0, 7.13, 36.85], [-7.41, 8.62, 36.9], [-7.4, 8.62, 34.79], [-8.89, 7.13, 34.76], [-8.89, 7.13, 32.78], [-7.42, 8.61, 32.68]], "relaxed_positions_A": [[-0.0, 0.01, 7.1], [-0.0, 6.23, 7.25], [-0.0, 2.68, 7.25], [-2.23, 6.67, 8.8], [-2.23, 2.23, 8.8], [-6.64, 4.45, 10.32], [-2.24, 4.45, 10.32], [0.0, 0.0, 12.02], [0.0, 4.44, 12.02], [0.0, 6.67, 13.73], [0.0, 2.22, 13.73], [-2.22, 6.67, 15.22], [-2.22, 2.22, 15.22], [-6.67, 4.44, 16.7], [-2.22, 4.44, 16.7], [0.0, 0.0, 18.41], [0.0, 4.44, 18.41], [0.0, 6.67, 20.12], [0.0, 2.22, 20.12], [-2.22, 6.67, 21.6], [-2.22, 2.22, 21.6], [-6.67, 4.44, 23.09], [-2.22, 4.44, 23.09], [0.0, 0.0, 24.8], [0.0, 4.44, 24.8], [-0.0, 6.64, 26.56], [-0.0, 2.29, 26.55], [-2.25, 6.82, 28.1], [-2.33, 2.27, 28.0], [-5.99, 4.5, 29.58], [-2.9, 4.5, 29.58], [-8.89, 4.26, 29.39], [-4.45, 4.46, 7.1], [-4.45, 1.78, 7.25], [-4.45, 7.13, 7.25], [-6.67, 2.23, 8.8], [-6.67, 6.67, 8.8], [-2.2, 0.0, 10.32], [-6.69, 0.01, 10.32], [-4.44, 4.44, 12.02], [-4.44, 0.0, 12.02], [-4.44, 2.22, 13.73], [-4.44, 6.67, 13.73], [-6.67, 2.22, 15.22], [-6.67, 6.67, 15.22], [-2.22, 0.0, 16.7], [-6.67, 0.0, 16.7], [-4.44, 4.44, 18.41], [-4.44, 0.0, 18.41], [-4.44, 2.22, 20.12], [-4.44, 6.67, 20.12], [-6.67, 2.22, 21.6], [-6.67, 6.67, 21.6], [-2.22, 0.0, 23.09], [-6.67, 0.0, 23.09], [-4.44, 4.44, 24.8], [-4.44, 0.0, 24.8], [-4.45, 2.22, 26.42], [-4.45, 6.71, 26.52], [-6.56, 2.27, 28.0], [-6.65, 6.82, 28.1], [-1.89, 0.21, 29.6], [-7.0, 0.22, 29.6], [-4.45, 8.06, 30.28], [-4.44, 2.63, 43.09], [-5.92, 1.15, 43.28], [-5.93, 1.15, 41.08], [-4.44, 2.63, 41.1], [-4.44, 2.63, 38.99], [-5.92, 1.15, 38.96], [-5.93, 1.15, 36.84], [-4.44, 2.63, 36.88], [-4.44, 2.64, 34.76], [-5.92, 1.15, 34.71], [-5.95, 1.16, 32.68], [-4.44, 2.62, 32.59], [-4.44, 5.59, 43.09], [-5.92, 4.11, 43.28], [-5.93, 4.11, 41.08], [-4.44, 5.59, 41.1], [-4.44, 5.6, 38.99], [-5.92, 4.11, 38.96], [-5.92, 4.11, 36.85], [-4.44, 5.6, 36.89], [-4.44, 5.56, 34.77], [-5.93, 4.1, 34.71], [-5.93, 4.11, 32.64], [-4.44, 5.57, 32.67], [-4.44, 8.56, 43.09], [-5.92, 7.08, 43.28], [-5.93, 7.08, 41.08], [-4.44, 8.56, 41.1], [-4.44, 8.56, 38.99], [-5.92, 7.08, 38.96], [-5.93, 7.07, 36.85], [-4.44, 8.56, 36.88], [-4.44, 8.56, 34.75], [-5.92, 7.07, 34.72], [-5.94, 7.04, 32.71], [-4.44, 8.58, 32.65], [-1.48, 2.63, 43.09], [-2.96, 1.15, 43.28], [-2.96, 1.15, 41.08], [-1.48, 2.63, 41.1], [-1.48, 2.63, 38.99], [-2.96, 1.15, 38.96], [-2.96, 1.15, 36.84], [-1.48, 2.63, 36.89], [-1.5, 2.63, 34.78], [-2.97, 1.15, 34.71], [-2.94, 1.16, 32.68], [-1.47, 2.62, 32.61], [-1.48, 5.59, 43.09], [-2.96, 4.11, 43.28], [-2.96, 4.11, 41.08], [-1.48, 5.59, 41.1], [-1.48, 5.6, 38.99], [-2.96, 4.11, 38.96], [-2.96, 4.11, 36.85], [-1.48, 5.59, 36.89], [-1.5, 5.59, 34.8], [-2.96, 4.1, 34.71], [-2.96, 4.11, 32.64], [-1.47, 5.61, 32.63], [-1.48, 8.56, 43.09], [-2.96, 7.08, 43.28], [-2.96, 7.08, 41.08], [-1.48, 8.56, 41.1], [-1.48, 8.56, 38.99], [-2.96, 7.08, 38.96], [-2.96, 7.07, 36.85], [-1.48, 8.56, 36.9], [-1.49, 8.56, 34.8], [-2.97, 7.07, 34.72], [-2.95, 7.04, 32.71], [-1.47, 8.53, 32.69], [-7.41, 2.63, 43.09], [-8.89, 1.15, 43.28], [-8.89, 1.15, 41.08], [-7.41, 2.63, 41.1], [-7.41, 2.63, 38.99], [-8.89, 1.15, 38.96], [0.0, 1.14, 36.85], [-7.41, 2.63, 36.89], [-7.39, 2.62, 34.78], [0.0, 1.16, 34.72], [-8.89, 1.14, 32.73], [-7.42, 2.62, 32.61], [-7.41, 5.59, 43.09], [-8.89, 4.11, 43.28], [-8.89, 4.11, 41.08], [-7.41, 5.59, 41.1], [-7.41, 5.6, 38.99], [-8.89, 4.11, 38.96], [0.0, 4.12, 36.84], [-7.41, 5.59, 36.89], [-7.38, 5.59, 34.8], [0.0, 4.11, 34.72], [0.0, 4.11, 32.74], [-7.42, 5.61, 32.63], [-7.41, 8.56, 43.09], [-8.89, 7.08, 43.28], [-8.89, 7.08, 41.08], [-7.41, 8.56, 41.1], [-7.41, 8.56, 38.99], [-8.89, 7.08, 38.96], [0.0, 7.08, 36.86], [-7.4, 8.56, 36.9], [-7.4, 8.56, 34.8], [-8.89, 7.06, 34.74], [-8.89, 7.08, 32.77], [-7.42, 8.53, 32.7]], "largest_force_eV_per_A": 0.07}, "notes_on_the_results": {"known_limit": "Against measurements of liquid metals on crystals with a gap, this method's works of separation did worse than predicting no change. They are those of ideal, clean faces, and can be many times the measured ones, above all on diamond, SiC and nitrides. ", "warnings": ["InGaSb₂'s bare levels, and so the dipole, are those of its partly filled plane, and may be far from a real surface's. So may the line-up, where the crystals hardly bond.", "r²SCAN inverts InGaSb₂'s bands, at least with spin–orbit coupling, so its shifts are those of its p and s levels at Γ, which were told apart once beforehand. Its edges are less sure for that.", "The Fermi level has reached r²SCAN's own conduction band, whose carriers hold it back, so the barriers are less sure. The edges are read just behind the relaxed atoms.", "A negative barrier's size isn't reliable, since the edges were corrected after the charge had settled, and the k-mesh misses the band's extremum. It means that there is little or no barrier, and that the other is about the gap.", "The joined cell has rearranged, moving an atom of In in InGaSb₂ by 1.8 Å, and another search could end elsewhere.", "Alone, the slab of InGaSb₂ has rearranged, moving an atom of In by 1.4 Å, much as in the joined cell. Its bare levels are that slab's, and the work is measured against it."]}, "run_times": ["structure search with the learned potential PET-MAD and D3 (172 atoms): 199 s on 16 vCPUs (AMD EPYC).", "r²SCAN+rVV10 potentials and edges of a bulk crystal in our DFT code (4 atoms): 4 s on 16 vCPUs (AMD EPYC).", "HSE06 band edges of a bulk crystal in our DFT code (4 atoms): 6 s on 16 vCPUs (AMD EPYC).", "r²SCAN+rVV10 relaxation of a slab in our DFT code, 5 runs (64 to 172 atoms): 60 to 609 s each on 16 vCPUs (AMD EPYC).", "r²SCAN+rVV10 single point of a slab in our DFT code, 2 runs (172 atoms): 342 to 369 s each on 60 vCPUs (Intel Xeon).", "r²SCAN+rVV10 single point of a slab in our DFT code, 3 runs (64 to 108 atoms): 100 to 114 s each on 16 vCPUs (AMD EPYC, Intel Xeon)."]}